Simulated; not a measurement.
{"formula": "LaVSn3", "space_group": "P6_3/mmc", "property": "magnetocrystalline anisotropy and orbital moments", "method": {"name": "r²SCAN with spin–orbit coupling, in the projected form, by second variation, summed by tetrahedra", "program": "dft", "known_error": "On 20 ferromagnetic metals in our tests, given their measured structures and orders, it had the measured easy direction for 16 and the anisotropy constant within a factor of two for 10, but another order can reverse its sign. r²SCAN has no unique form for spins that can tilt. On 60 random magnets with small cells, in the DFT code but with smearing, older PAW data and coarser k-meshes, the spin–orbit part in its multicollinear form, which we trust less, differed from the projected form's by a median of 21%, and had the other sign for 6. In the projected form, second variation came within 10% of self-consistent runs for 56 of the 58 of those that had both."}, "notes": ["The anisotropy is for 0 K, and includes the dipolar energy. We haven't tested the orbital moments against measurements.", "The remaining notes are on the crystal's structure and ground state.", "r²SCAN can give a metal moments that are too large, or that the real one lacks, and can choose the wrong order."], "values": {"anisotropy_constant_MJ_per_m3": 0.49, "anisotropy_energy_meV_per_magnetic_atom": 0.38, "easy_axis": "c", "direction_is_clear_of_the_k_point_error": true, "orbital_moments_μB": {"spins along c": {"V": -0.015}, "spins along a": {"V": -0.036}}}, "structure": {"cell": {"a": 6.883, "c": 6.096}, "sites": [["La", "2c", "1/3", "2/3", 0.25], ["V", "2a", 0, 0, 0], ["Sn", "6h", 0.8085, 0.617, 0.25]], "relaxed_in": "r²SCAN", "starting_structure": "a guess, made by putting other elements into another crystal's structure, and relaxing or resizing it with learned potentials"}, "ground_state": {"method": "r²SCAN", "program": "dft", "energy_above_hull_meV_per_atom": 33, "magnetic_order": "antiferromagnetic"}, "notes_on_the_results": {"notes": ["In the calculated order, spins are opposed in all of the V–V pairs at 3.05 Å. The real crystal's pattern can be another.", "Spin–orbit coupling is added to the collinear state by second variation. In r²SCAN the spin moments within atomic spheres are V ±2.01 μB.", "The easy axis is c. Spins at right angles to it, along a, cost 0.382 meV per magnetic atom more, so K = 0.49 MJ/m³, to within about 0.02 from the k-points and how they are summed.", "In meV per magnetic atom, the energy along a less that along c is made of +0.379 from spin–orbit coupling in second variation with smearing, +0.028 from removing the smearing and −0.026 from the dipolar fields between the atoms (without a sample's shape). Half the change in each element's spin–orbit energy is La −0.030, V +0.042, Sn +0.339. That splits what two elements cause together equally between them, and would add up to the first part if second order were exact.", "Orbital moments are means over a site's atoms, projected on orthogonalised (Löwdin) atomic orbitals, in second variation, and positive where parallel to the atom's spin.", "The dipolar part is summed over the spin density of the run without spin–orbit coupling. It leaves out each atom's field on itself, taking an atom to be all the points that lie nearest to it.", "In its projected form, r²SCAN sees the spin density only along the direction that is being tested, so a tilt of the spins away from that direction has no exchange field.", "The finest k-mesh has 1,728 points. The directions' energies are summed on it by tetrahedra, which have no smearing but converge more slowly with the k-mesh. The density, the spin and orbital moments and the elements' shares have a Gaussian smearing of 0.1 eV. The PAW data and the cutoff, of 429 eV, are the defaults of the DFT code."]}, "run_times": {"this_property": ["r²SCAN single point (10 atoms, 6×6×6 k-mesh, spin-polarised): 45 s on 4 vCPUs (Intel Xeon).", "NumPy and SciPy, dipolar sum over the spin density: 12 s on 4 vCPUs (Intel Xeon).", "r²SCAN single point with force-theorem magnetic anisotropy, continued from the converged state (10 atoms, 6×6×6 k-mesh, 12×12×12 k-mesh for the non-self-consistent bands, spin-polarised): 5.2 min on 4 vCPUs (Intel Xeon).", "Together these used 24 vCPU-minutes."]}}